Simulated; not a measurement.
{"formula": "MgHf2O5", "space_group": "Cmcm", "property": "lattice thermal conductivity", "of": {"temperature_K": 300}, "method": {"name": "the phonons' Boltzmann equation with three-phonon, four-phonon and isotope scattering, and wave-like tunnelling between branches, on forces from r²SCAN", "program": "The DFT code, phono3py 4.13 and FourPhonon 1.3, with our own scripts for the force constants", "known_error": "In our test of r²SCAN near 300 K on 44 crystals that are bonded in three dimensions, it lay typically 13% above single crystals' measured values and 50% above polycrystals', and one in ten was off by a factor of 2."}, "notes": ["The crystal is taken as perfectly ordered, and any mixing of its elements on one kind of site, as in a solid solution, would usually lower the conductivity, and greatly if their masses differ widely.", "The conductivity is a mean over directions, for the perfect lattice as it is at 0 K, whether or not that survives to this temperature.", "The force constants were fitted to the forces in 86 randomly displaced supercells, with Born charges found by perturbation theory with r²SCAN.", "The strongest bonds set the cubic forces' share, which says little of a loosely held atom.", "The carriers' medians are weighted by the heat that each mode carries, and that of the free path needn't be the product of the other two. These medians follow whichever modes still carry the heat, so more scattering can raise them.", "Branches are counted from the lowest at each wavevector.", "The phonons' mesh has 550 wavevectors, and a listed mode's share of the heat is that of all its equivalent wavevectors together. The modes nearest Γ also stand for the longer waves that the mesh misses, so their shares, and those of the lowest frequencies, depend on the mesh.", "Tunnelling between branches is in the conductivity, and is left out of the shares of the heat and of the medians.", "The grains' walls are taken to scatter every phonon. The values by axis within one grain have the bulk crystal's tunnelling.", "Wavevectors q are in the reciprocal axes of the conventional cell.", "The values leave out spin–orbit coupling.", "The remaining notes are on the crystal's structure and ground state.", "The gap in r²SCAN is typically 20 to 30% too narrow, by our tests."], "values": {"conductivity_W_per_m_K": 11, "conductivity_by_axis_W_per_m_K": {"a": 13, "b": 9.1, "c": 12}, "isotopically_pure_conductivity_W_per_m_K": 11, "conductivity_in_100_nm_grains_W_per_m_K": 5.4, "conductivity_by_axis_within_one_100_nm_grain_W_per_m_K": {"a": 7.3, "b": 4.4, "c": 4.7}, "frequency_below_which_heat_is_carried_in_100_nm_grains_cm-1": {"50%": 79, "90%": 278}, "percent_of_heat_by_the_lowest_three_branches_in_100_nm_grains": 54, "lattice_thermal_diffusivity_mm2_per_s": 4.7, "isochoric_heat_capacity_MJ_per_m3_K": 2.39, "heat_carriers": {"median_free_path_nm": 110, "median_speed_km_per_s": 2.9, "median_lifetime_ps": 31, "percent_of_heat_capacity_that_carries_half_the_heat": 0.5}, "frequency_below_which_heat_is_carried_cm-1": {"50%": 49, "90%": 141}, "percent_of_heat_by_frequency_cm-1": {"0 to 50": 51, "50 to 100": 32, "100 to 150": 8, "150 to 200": 3, "200 to 250": 1, "250 to 300": 1, "over 300": 4}, "percent_of_heat_by_branch": {"1": 30, "2": 30, "3": 15, "4": 5, "5": 5, "6": 2, "7 to 48": 13}, "modes_that_carry_the_most_heat": [{"branch": 2, "at": "q = (0, 0, 1/5)", "equivalent_wavevectors": 2, "frequency_cm-1": 21, "speed_km_per_s": 3.3, "lifetime_ps": 640, "percent_of_heat": 7.6}, {"branch": 1, "at": "q = (0, 1/5, 1/5)", "equivalent_wavevectors": 4, "frequency_cm-1": 26, "speed_km_per_s": 3.0, "lifetime_ps": 300, "percent_of_heat": 5.2}, {"branch": 2, "at": "q = (1/11, 0, 0)", "equivalent_wavevectors": 2, "frequency_cm-1": 25, "speed_km_per_s": 3.2, "lifetime_ps": 260, "percent_of_heat": 3.8}, {"branch": 1, "at": "q = (1/11, 0, 0)", "equivalent_wavevectors": 2, "frequency_cm-1": 18, "speed_km_per_s": 2.5, "lifetime_ps": 410, "percent_of_heat": 3.7}, {"branch": 1, "at": "q = (0, 1/5, 0)", "equivalent_wavevectors": 2, "frequency_cm-1": 15, "speed_km_per_s": 2.2, "lifetime_ps": 520, "percent_of_heat": 2.9}, {"branch": 2, "at": "q = (0, 1/5, 1/5)", "equivalent_wavevectors": 4, "frequency_cm-1": 32, "speed_km_per_s": 3.4, "lifetime_ps": 120, "percent_of_heat": 2.8}, {"branch": 3, "at": "q = (0, 1/5, 0)", "equivalent_wavevectors": 2, "frequency_cm-1": 40, "speed_km_per_s": 6.1, "lifetime_ps": 65, "percent_of_heat": 2.7}, {"branch": 1, "at": "q = (1/11, 1/5, 0)", "equivalent_wavevectors": 4, "frequency_cm-1": 32, "speed_km_per_s": 3.2, "lifetime_ps": 80, "percent_of_heat": 1.7}], "heat_capacity_weighted_anharmonic_linewidth_percent_of_frequency": 2.3, "cubic_forces_at_classical_thermal_displacements_percent_of_harmonic": 14, "four_phonon_percent_of_heat_carrying_phonons_scattering": 7, "tunnelling_percent_of_conductivity": 3}, "structure": {"cell": {"a": 3.953, "b": 10.297, "c": 10.407}, "sites": [["Mg", "4c", 0, 0.1854, 0.25], ["Hf", "8f", 0, 0.1369, 0.5684], ["O", "4c", 0, 0.7717, 0.25], ["O", "8f", 0, 0.0491, 0.1136], ["O", "8f", 0, 0.3063, 0.0672]], "relaxed_in": "r²SCAN", "starting_structure": "a guess, made by putting other elements into another crystal's structure, and relaxing or resizing it with learned potentials"}, "ground_state": {"method": "r²SCAN", "program": "dft", "energy_above_hull_meV_per_atom": 42, "magnetic_order": "none"}, "notes_on_the_results": {"notes": ["The conductivity would be 7% higher without four-phonon scattering, and unchanged in the relaxation-time approximation.", "Our own correction for the longest sound waves, which phono3py's mesh samples poorly, gives 17% of the conductivity.", "Tunnelling isn't calculated again for the mean values without four-phonon scattering, with one isotope of each element and in grains, but is held at 0.37 W/(m K).", "By the fitted force constants, the lowest optical mode at Γ is 66 cm⁻¹, moving the atoms mostly along b, with 85% of its kinetic energy on Hf and 15% on O; and the lowest mode of the waves that double the cell, at q = (0, 0, 1/2), is 44 cm⁻¹, moving the atoms mostly along b, with 81% of its kinetic energy on Hf and 16% on O.", "A separate calculation of its harmonic spectrum, by frozen waves, found no imaginary mode at its own wavevectors."]}, "run_times": {"this_property": ["Drawing of randomly displaced supercells: 2 s on 4 vCPUs (AMD EPYC).", "r²SCAN single point, 70 runs: from 9 s (64 atoms, 6 k-points) to 48 s (80 atoms, 2×2×2 k-mesh) on 16 vCPUs, summing to 22 min.", "r²SCAN single point, 20 runs: from 26 s (80 atoms, 2 k-points) to 33 s (48 atoms, 2×2×2 k-mesh) on 4 vCPUs (AMD EPYC), summing to 9.9 min.", "r²SCAN DFPT permittivity and Born charges with their ground state (16 atoms, 48 k-points, further k-points of its own for the field's response): 12 s on 16 vCPUs (AMD EPYC).", "phono3py and FourPhonon, phonon Boltzmann transport with three-phonon scattering and randomly sampled four-phonon processes, after a fit of force constants to given forces (16 atoms, 550 three-phonon q-points): 4.2 min on 16 vCPUs (AMD EPYC).", "Together these used 7.8 vCPU-hours."]}}